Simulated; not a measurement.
{"title": "Ordered monolayers of R–PO(OH)₂ (R = undec-10-enyl) on bare W(110)", "method": "Plane-wave PAW DFT in VASP 6.6.1, at 0 K with no vibrations. rev-vdW-DF2 relaxed the structures, and r²SCAN+rVV10, optB88-vdW and BEEF-vdW are single points on those. The three vdW-DFs use VASP's recommended PAW datasets at 500 eV, and r²SCAN+rVV10 harder ones at 600 eV. The single points have real-space projectors, a dipole correction and on a metal a finer mesh of k-points than the relaxations. Smearing is Gaussian, of 0.15 eV on a metal and otherwise 0.03, and energies are extrapolated to none. At each density, rigid molecules with extended chains were packed from random starts, the learned potential PET-MAD-S with D3 relaxed and varied the best of those, and DFT relaxed the lowest few. The free molecule is the lowest of up to four conformers, with its chain extended. A second search on the potential began from the lowest arrangements of the heads and their protons that it had found with ethyl tails.", "known_errors": "This kind of calculation missed our marks against measured monolayers, each of which was compared at its measured density, or else at the one with the lowest energy per molecule. For 33 layers the change of work function was off by 0.5 to 0.6 eV (69 to 87%, by the functional), mostly too negative, which is about as poor as guessing one value. Only 8 of those were measured from a clean face, and there rev-vdW-DF2 was off by 0.4 eV (56%). The tilts of 22 were off by 23° (109%), mostly too large. The thicknesses of 13 were off by 18%, and the densities of 18 by 19%, both mostly too small. The energies are unchecked. A second, harder search of 55 random layers found a packing over 0.1 eV lower for 3 of them, by up to 0.3 eV (16%). It moved their changes of work function, which depend strongly on the packing, by about 0.14 eV (12%) on average, and by up to 1.6 eV. Finer k-points moved 16 layers' energies by at most 0.02 eV (0.3% on average). The layer is a perfect crystal with at most three molecules in its cell, on a flat face. So small a cell can space the heads unevenly, which overstates a layer's crowding. A real layer has disordered chains, domains and pinholes, and may rebuild the face, as thiolates do on Cu, Ag and Au by binding adatoms. The search started from the stated form of the head, with acidic protons free to move, so another form may be lower. No barrier to forming the layer, or to its falling apart, was calculated. The energies leave out the entropy that a gas loses on binding, and any solvent, so they don't by themselves say which density forms. ", "face": {"name": "bare W(110)", "made": "The slab was cut from the bulk crystal, with 4 atomic layers. The lowest 2 are held at the bulk's places. It keeps the lattice constants of r²SCAN+rVV10, and was relaxed again in each layer's own cell."}, "molecule": {"formula": "C₁₁H₂₃O₃P", "smiles": "OP(=O)(O)CCCCCCCCCC=C", "R": "undec-10-enyl"}, "equation": "R–PO(OH)₂ → RPO₃H* + ½ H₂", "notation": "* marks what is on the face, and a negative energy is downhill from the clean face and the gas. A tilt is from the face's normal, and the thickness runs from the clean face's highest atom to each molecule's highest, both other than H, and is averaged over the cell's molecules. The change of work function is that of the vacuum level over the face, against that under the slab.", "layers": [{"molecules_per_nm²": 4.72, "area_per_molecule_Å²": 21.2, "molecules_in_the_cell": 1, "k_points": "9×10", "energy_of_the_equation_per_molecule_eV": {"rev-vdW-DF2": -3.7, "r²SCAN+rVV10": -3.95, "optB88-vdW": -4.14, "BEEF-vdW": -2.99}, "energy_per_area_in_rev-vdW-DF2_eV_per_nm²": -17.5, "change_of_work_function_eV": {"rev-vdW-DF2": -2.77, "r²SCAN+rVV10": -2.85, "optB88-vdW": -2.74, "BEEF-vdW": -2.64}, "work_function_of_the_clean_slab_eV": {"rev-vdW-DF2": 5.07, "r²SCAN+rVV10": 5.02, "optB88-vdW": 5.07, "BEEF-vdW": 5.07}, "tilt_of_each_tail_degrees": [34], "thickness_Å": 14.7, "gauche_bonds_within_the_cell's_tails": 0, "each_molecule's_bonds_to_the_face_Å": ["O–W 2.19, O–W 2.21, O–W 2.40"], "packings_relaxed_with_the_potential": 240, "DFT's_other_packings_above_it_eV_per_molecule": [0.04, 0.09]}, {"molecules_per_nm²": 4.04, "area_per_molecule_Å²": 24.7, "molecules_in_the_cell": 2, "k_points": "4×9", "energy_of_the_equation_per_molecule_eV": {"rev-vdW-DF2": -3.54, "r²SCAN+rVV10": -3.76, "optB88-vdW": -3.96, "BEEF-vdW": -2.89}, "energy_per_area_in_rev-vdW-DF2_eV_per_nm²": -14.3, "change_of_work_function_eV": {"rev-vdW-DF2": -2.64, "r²SCAN+rVV10": -2.74, "optB88-vdW": -2.6, "BEEF-vdW": -2.53}, "work_function_of_the_clean_slab_eV": {"rev-vdW-DF2": 5.12, "r²SCAN+rVV10": 5.02, "optB88-vdW": 5.07, "BEEF-vdW": 5.07}, "tilt_of_each_tail_degrees": [44, 45], "thickness_Å": 13.2, "gauche_bonds_within_the_cell's_tails": 0, "each_molecule's_bonds_to_the_face_Å": ["O–W 2.19, O–W 2.22, O–W 2.40", "O–W 2.16, O–W 2.18, O–W 2.68"], "packings_relaxed_with_the_potential": 238, "DFT's_other_packings_above_it_eV_per_molecule": [0.13, 0.2]}, {"molecules_per_nm²": 3.54, "area_per_molecule_Å²": 28.3, "molecules_in_the_cell": 1, "k_points": "7×9", "energy_of_the_equation_per_molecule_eV": {"rev-vdW-DF2": -3.5, "r²SCAN+rVV10": -3.71, "optB88-vdW": -3.95, "BEEF-vdW": -2.9}, "energy_per_area_in_rev-vdW-DF2_eV_per_nm²": -12.4, "change_of_work_function_eV": {"rev-vdW-DF2": -1.99, "r²SCAN+rVV10": -2.12, "optB88-vdW": -1.96, "BEEF-vdW": -1.92}, "work_function_of_the_clean_slab_eV": {"rev-vdW-DF2": 5.06, "r²SCAN+rVV10": 5.02, "optB88-vdW": 5.06, "BEEF-vdW": 5.05}, "tilt_of_each_tail_degrees": [52], "thickness_Å": 11.9, "gauche_bonds_within_the_cell's_tails": 0, "each_molecule's_bonds_to_the_face_Å": ["O–W 2.12, O–W 2.17"], "packings_relaxed_with_the_potential": 234, "DFT's_other_packings_above_it_eV_per_molecule": [0.14, 0.15]}], "between_the_densities": {"molecules_per_nm²_with_the_lowest_energy_per_molecule": {"rev-vdW-DF2": 4.72, "r²SCAN+rVV10": 4.72, "optB88-vdW": 4.72, "BEEF-vdW": 4.72}, "one_density_is_within_0.05_eV_of_the_lowest_in_every_method": true, "energy_of_each_added_molecule_eV": {"from 3.54 to 4.04 per nm²": {"rev-vdW-DF2": -3.8, "r²SCAN+rVV10": -4.1, "optB88-vdW": -4.1, "BEEF-vdW": -2.8}, "from 4.04 to 4.72 per nm²": {"rev-vdW-DF2": -4.7, "r²SCAN+rVV10": -5.1, "optB88-vdW": -5.2, "BEEF-vdW": -3.6}}, "note": "An added molecule's energy is a small difference between two layers, which magnifies their errors several times."}, "structure_of_one_layer": {"molecules_per_nm²": 4.72, "cell_Å": [[0.913, 5.162, 0.0], [-3.65, 2.581, 0.0], [0.0, 0.0, 42.0]], "atoms_Å": ["W -2.74 3.87 1.00 held", "W -1.83 5.16 3.24 held", "W -1.83 1.29 5.47", "W -0.92 2.57 7.67", "W 0.00 3.87 1.00 held", "W 0.00 0.00 3.24 held", "W -2.74 3.87 5.49", "W -1.83 5.16 7.73", "W -1.83 1.29 1.00 held", "W -0.91 2.58 3.24 held", "W 0.00 3.87 5.48", "W -3.65 2.58 7.66", "O -1.04 2.53 9.88", "P -2.06 3.55 10.40", "O -1.87 4.98 9.91", "O -3.52 2.91 10.04", "C -2.01 3.51 12.20", "C -0.71 4.08 12.79", "C -0.58 3.74 14.28", "C 0.70 4.27 14.93", "C 0.82 3.88 16.40", "C 2.09 4.41 17.07", "C 2.22 4.00 18.54", "C 3.47 4.57 19.21", "C 3.59 4.18 20.69", "C 4.81 4.76 21.34", "C 4.80 5.60 22.38", "H -4.23 3.65 10.11", "H -2.13 2.45 12.48", "H -2.89 4.05 12.59", "H 0.16 3.68 12.23", "H -0.68 5.17 12.64", "H -1.46 4.13 14.82", "H -0.62 2.64 14.40", "H 1.58 3.88 14.38", "H 0.74 5.37 14.83", "H -0.07 4.24 16.95", "H 0.80 2.77 16.49", "H 2.10 5.52 17.00", "H 2.98 4.07 16.51", "H 1.32 4.33 19.10", "H 2.23 2.90 18.61", "H 3.47 5.67 19.12", "H 4.37 4.23 18.67", "H 3.61 3.08 20.77", "H 2.68 4.52 21.23", "H 5.77 4.46 20.91", "H 3.86 5.92 22.84", "H 5.72 6.00 22.81"]}, "run_times": ["rev-vdW-DF2 relaxation of a molecule in VASP, with the learned potential PET-MAD-S choosing the steps, 3 runs (38 atoms): 414 to 546 s each on 32 vCPUs (AMD EPYC, Intel Xeon).", "single points of a molecule in VASP, in rev-vdW-DF2, optB88-vdW, BEEF-vdW (38 atoms): 464 s on 32 vCPUs (AMD EPYC).", "single points of a molecule in VASP, in r²SCAN+rVV10 (38 atoms): 563 s on 32 vCPUs (AMD EPYC).", "rev-vdW-DF2 relaxation of a molecule in VASP, with the learned potential PET-MAD-S choosing the steps (2 atoms): 160 s on 8 vCPUs (AMD EPYC).", "single points of a molecule in VASP, in rev-vdW-DF2, optB88-vdW, BEEF-vdW (2 atoms): 206 s on 8 vCPUs (AMD EPYC).", "single points of a molecule in VASP, in r²SCAN+rVV10 (2 atoms): 183 s on 8 vCPUs (AMD EPYC).", "search over packings with the learned potential PET-MAD-S and D3, 12 runs (24 to 53 atoms): 120 to 804 s each on 16 vCPUs (AMD EPYC, Intel Xeon).", "rev-vdW-DF2 relaxation in VASP, with the learned potential PET-MAD-S choosing the steps, 12 runs (12 to 49 atoms): 760 to 3,917 s each on 16 vCPUs (AMD EPYC, Intel Xeon).", "single points in VASP, in rev-vdW-DF2, optB88-vdW, BEEF-vdW, 6 runs (12 to 49 atoms): 2,171 to 4,755 s each on 16 vCPUs (AMD EPYC).", "single points in VASP, in r²SCAN+rVV10, 6 runs (12 to 102 atoms): 3,262 to 9,142 s each on 32 vCPUs (AMD EPYC, Intel Xeon).", "single points in VASP, in rev-vdW-DF2, with spin (49 atoms): 1,038 s on 16 vCPUs (AMD EPYC).", "search over packings with the learned potential PET-MAD-S and D3, 6 runs (52 to 102 atoms): 205 to 554 s each on 32 vCPUs (AMD EPYC, Intel Xeon).", "rev-vdW-DF2 relaxation in VASP, with the learned potential PET-MAD-S choosing the steps, 7 runs (53 to 102 atoms): 763 to 9,836 s each on 32 vCPUs (AMD EPYC, Intel Xeon).", "single points in VASP, in rev-vdW-DF2, optB88-vdW, BEEF-vdW, 4 runs (53 to 102 atoms): 1,983 to 6,739 s each on 32 vCPUs (AMD EPYC).", "single points in VASP, in rev-vdW-DF2, with spin, 2 runs (53 to 102 atoms): 511 to 1,687 s each on 32 vCPUs (AMD EPYC, Intel Xeon)."]}